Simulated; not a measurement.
{"material": "Fm-3m CeO₂(111) on R-3m Bi₂Te₂Se(0001)", "family": "junctions of semiconductors and insulators", "design": {"substrate": "Bi2Te2Se", "film": "CeO2", "fit": 1}, "method": "One abrupt interface between two stoichiometric slabs in vacuum, at 0 K, with the film strained to the substrate. Indices are on the axes of each space group's standard setting. Each crystal was relaxed beforehand in r²SCAN+rVV10 in VASP. The learned potential PET-MAD ranked its faces and endings, and with D3 chose the arrangement, and but for magnetic metals and some other magnets set the film's thinning and inner displacements and each slab's far face, which DFT holds as they are. r²SCAN+rVV10 in our DFT code (PAW, 480 eV, dipole correction) relaxed up to 6 Å on each side of the interface, and the same atoms of each slab alone, for up to three pairs of endings. The values are those of the pair with the highest work of separation less the cost of its two cuts, which is the potential's less what the bare slabs gain in DFT. Band edges are those of the unstrained bulk crystals in HSE06, plus any spin–orbit shift, lined up by the atoms' potentials in each slab's middle, and followed to the interface along any field there. The spin–orbit shifts of Bi₂Te₂Se are HSE06's own, on that build. They're how far the whole zone's edges move, against the mean potential, when the coupling is turned on. The spin–orbit shifts of CeO₂ are from r²SCAN in VASP.", "check_against_measurements": {"summary": "The valence offsets were compared with published measurements on 103 pairs, whatever face was measured, and the conduction offsets on 40, many of them derived from measured gaps. They were 0.91 and 0.93 eV off (root mean square). Half of the valence offsets were within 0.38 eV, but 19 missed by over 1 eV, and the worst by 3.9 eV. Sorted afterwards, those with a face that is said to be made neutral by a partly filled plane, or with a warning of a field, did no better than predicting no change, and those with a gap of over 6 eV were about 1.2 eV off. The work and the dipole are unchecked. About a fifth of the library was added after this comparison: most of its magnets, ordered alloys and semimetals, every crystal of over 24 atoms, and those with Pr, Nd or a noble gas.", "properties": {"valence offset": {"bar": "missed, with a mean error in a change of 0.92 eV, against a bar of 0.35 and 1.76 for predicting no change", "least_change_taken_as_resolved": "0.95 eV"}, "conduction offset": {"bar": "missed, with a mean error in a change of 0.70 eV, against a bar of 0.35 and 1.42 for predicting no change", "least_change_taken_as_resolved": "0.95 eV"}}}, "known_limit": "Our DFT code often warns that a k-mesh, which is shifted off Γ, lacks the crystal's symmetry. For 107 bulk crystals with that warning, the HSE06 gaps were within 0.1 eV of VASP's. Its effect on the slabs is untested.", "warnings": ["Nothing tests how far the two crystals would react in time, or whether this interface could be grown. Other faces, endings or oxygen contents can give very different values."], "caution": "Some of these results are doubtful; see the notes after them.", "substrate": {"formula": "Bi2Te2Se", "space_group": "R-3m", "lattice_lengths_A": [4.306, 4.306, 30.945], "face": "(0001)", "cells_in_the_ending": 1, "outer_planes_before_relaxing": "Te, Bi at 1.8 Å", "on_the_relaxed_bare_face": "each element's outermost atom lies at a depth of 0.0 Å for Te, 1.8 Å for Bi and 3.6 Å for Se", "hse06_gap_eV": 0.24, "r2scan_rvv10_gap_without_spin_orbit_coupling_eV": 0.54, "spin_orbit_coupling_included": true, "bare_ionisation_energy_eV": 5.41, "bare_electron_affinity_eV": 5.17}, "film": {"formula": "CeO2", "space_group": "Fm-3m", "lattice_lengths_A": [5.422, 5.422, 5.422], "face": "(111)", "cells_in_the_ending": 1, "outer_planes_before_relaxing": "O, Ce at 0.8 Å, O at 1.6 Å", "on_the_relaxed_bare_face": "each element's outermost atom lies at a depth of 0.0 Å for O and 0.8 Å for Ce", "note": "The lattice lengths are the unstrained crystal's, and the bare levels the strained film's.", "hse06_gap_eV": 3.48, "r2scan_rvv10_gap_without_spin_orbit_coupling_eV": 2.23, "spin_orbit_coupling_included": true, "bare_ionisation_energy_eV": 7.42, "bare_electron_affinity_eV": 3.94}, "fit": "4 cells of CeO₂(111) on 3 of Bi₂Te₂Se(0001), with [1-10] along [10-10], in 48.2 Å² and 117 atoms; the film is strained by −2.7% and −2.7% in the plane and +3.5% along its normal", "values": {"valence_offset_eV": -1.96, "conduction_offset_eV": 1.28, "work_of_separation_J_per_m2": 0.29, "shortest_distance_across_A": 3.08, "interface_dipole_eV": 0.05, "alignment": "straddling (type I), with the lower conduction edge in Bi₂Te₂Se and the higher valence edge in Bi₂Te₂Se"}, "standard_errors": {}, "definitions": {"valence_offset_eV": "The film's valence edge less the substrate's.", "conduction_offset_eV": "The film's conduction edge less the substrate's.", "work_of_separation_J_per_m2": "The energy to part the interface into two relaxed slabs, with the film still strained.", "shortest_distance_across_A": "The shortest distance between an atom of the substrate and one of the film.", "interface_dipole_eV": "How far joining raises the film's levels against the substrate's, from where a common vacuum level puts them."}, "search": ["the learned potential PET-MAD, with D3's dispersion, relaxed 32 placings, and has a work of separation of 0.39 J/m² for this one", "Bi₂Te₂Se ends, before relaxing and in one cell of its face, in Te, Bi at 1.8 Å", "CeO₂ ends, before relaxing and in one cell of its face, in O, Ce at 0.8 Å, O at 1.6 Å"], "other_endings": [], "bonding": "shortest distance across 3.08 Å (O–Te, the film's atom first); contacts within 1.17 times their covalent radii and 0.7 Å of both atoms' shortest: Ce–Te 2.1 per nm² at 3.77 Å", "structure": {"cell_A": [[0.0, 7.459, 0.0], [-6.459, -3.729, 0.0], [0.0, 0.0, 61.44]], "symbols": "Te Bi Se Bi Te Te Bi Se Bi Te Te Bi Se Bi Te Te Bi Se Bi Te Te Bi Se Bi Te Te Bi Se Bi Te Te Bi Se Bi Te Te Bi Se Bi Te Te Bi Se Bi Te O Ce O O Ce O O Ce O O Ce O O Ce O O Ce O O Ce O O Ce O O Ce O O Ce O O Ce O O Ce O O Ce O O Ce O O Ce O O Ce O O Ce O O Ce O O Ce O O Ce O O Ce O O Ce O O Ce O O Ce O", "substrate_atoms": 45, "positions_from_the_learned_potential_A": [[-4.3, 0.0, 6.53], [-2.15, 1.25, 8.29], [-4.3, 2.49, 10.14], [-0.0, 0.0, 11.98], [-2.15, 1.24, 13.74], [-4.31, 2.49, 16.84], [-0.0, 0.0, 18.6], [-2.15, 1.24, 20.45], [-4.31, 2.49, 22.29], [-2.15, 3.73, 24.05], [-2.15, 1.24, 27.16], [-4.31, 2.49, 28.91], [-4.26, -0.01, 30.74], [-2.16, 1.25, 32.6], [-4.37, 2.47, 34.33], [-6.45, 3.73, 6.53], [-4.3, -2.48, 8.29], [-6.45, -1.24, 10.14], [-2.15, 3.73, 11.98], [-4.31, -2.49, 13.74], [-6.46, -1.24, 16.84], [-2.15, 3.73, 18.6], [-4.31, -2.49, 20.45], [-0.0, 2.49, 22.29], [-4.31, -0.0, 24.05], [-4.31, -2.49, 27.16], [-0.0, 2.49, 28.91], [-0.02, 0.04, 30.74], [-4.33, 4.95, 32.61], [-0.0, 2.54, 34.35], [-2.14, 3.73, 6.53], [-6.45, 1.25, 8.29], [-2.15, -1.24, 10.14], [-4.31, 0.0, 11.98], [-0.0, 4.97, 13.74], [-2.15, -1.24, 16.84], [-4.31, 0.0, 18.6], [-0.0, 4.97, 20.45], [-2.15, -1.24, 22.29], [-0.0, -0.0, 24.05], [-6.46, 1.24, 27.16], [-2.15, -1.24, 28.91], [-2.19, 3.7, 30.75], [-0.02, 4.95, 32.57], [-2.12, 6.16, 34.31], [-4.91, 3.21, 54.91], [-2.76, 3.21, 54.08], [-3.83, 5.08, 53.26], [-2.76, 3.21, 51.69], [-3.84, 5.08, 50.85], [-4.91, 3.21, 50.04], [-3.84, 5.08, 48.45], [-4.91, 3.21, 47.64], [-2.76, 3.21, 46.82], [-4.91, 3.21, 45.22], [-2.76, 3.21, 44.4], [-3.84, 5.08, 43.58], [-2.76, 3.21, 41.99], [-3.83, 5.08, 41.17], [-4.92, 3.22, 40.35], [-3.83, 5.07, 38.77], [-4.92, 3.22, 37.95], [-2.73, 3.22, 37.13], [-4.91, -0.52, 54.91], [-2.76, -0.52, 54.08], [-3.83, 1.35, 53.26], [-2.76, -0.52, 51.69], [-3.84, 1.35, 50.85], [-4.91, -0.52, 50.04], [-3.84, 1.35, 48.45], [-4.91, -0.52, 47.64], [-2.76, -0.52, 46.82], [-4.91, -0.52, 45.22], [-2.76, -0.52, 44.4], [-3.84, 1.35, 43.58], [-2.76, -0.52, 41.99], [-3.84, 1.35, 41.18], [-4.91, -0.52, 40.34], [-3.84, 1.37, 38.79], [-4.91, -0.51, 37.95], [-2.8, -0.48, 37.16], [-1.68, 5.07, 54.91], [-5.99, 1.34, 54.08], [-0.6, 6.94, 53.26], [-5.99, 1.35, 51.69], [-0.61, 6.94, 50.85], [-1.68, 5.08, 50.04], [-0.61, 6.94, 48.45], [-1.68, 5.08, 47.64], [-5.99, 1.35, 46.82], [-1.68, 5.08, 45.22], [-5.99, 1.35, 44.4], [-0.61, 6.94, 43.58], [-5.99, 1.35, 41.99], [-0.61, 6.94, 41.18], [-1.68, 5.07, 40.34], [-0.62, 6.94, 38.78], [-1.68, 5.08, 37.94], [-6.01, 1.34, 37.14], [-1.68, 1.34, 54.91], [-5.99, -2.39, 54.08], [-0.6, 3.21, 53.26], [-5.99, -2.38, 51.69], [-0.61, 3.21, 50.85], [-1.68, 1.35, 50.04], [-0.61, 3.21, 48.45], [-1.68, 1.35, 47.64], [-5.99, -2.38, 46.82], [-1.68, 1.35, 45.22], [-5.99, -2.38, 44.4], [-0.61, 3.21, 43.58], [-5.99, -2.38, 41.99], [-0.6, 3.21, 41.18], [-1.68, 1.35, 40.35], [-0.6, 3.21, 38.78], [-1.68, 1.36, 37.96], [-5.98, -2.41, 37.15]], "relaxed_positions_A": [[-4.3, 0.0, 6.53], [-2.15, 1.25, 8.29], [-4.3, 2.49, 10.14], [0.0, 0.0, 11.98], [-2.15, 1.24, 13.74], [-4.31, 2.49, 16.84], [0.0, 0.0, 18.6], [-2.15, 1.24, 20.45], [-4.31, 2.49, 22.29], [-2.15, 3.73, 24.05], [-2.15, 1.24, 27.16], [-4.31, 2.49, 28.91], [-4.27, -0.01, 30.73], [-2.15, 1.25, 32.58], [-4.35, 2.47, 34.32], [-6.45, 3.73, 6.53], [-4.3, -2.48, 8.29], [-6.45, -1.24, 10.14], [-2.15, 3.73, 11.98], [-4.31, -2.49, 13.74], [-6.46, -1.24, 16.84], [-2.15, 3.73, 18.6], [-4.31, -2.49, 20.45], [0.0, 2.49, 22.29], [-4.31, 0.0, 24.05], [-4.31, -2.49, 27.16], [0.0, 2.49, 28.91], [-0.01, 0.04, 30.74], [-4.31, 4.96, 32.59], [0.01, 2.54, 34.32], [-2.14, 3.73, 6.53], [-6.45, 1.25, 8.29], [-2.15, -1.24, 10.14], [-4.31, 0.0, 11.98], [0.0, 4.97, 13.74], [-2.15, -1.24, 16.84], [-4.31, 0.0, 18.6], [0.0, 4.97, 20.45], [-2.15, -1.24, 22.29], [0.0, 0.0, 24.05], [-6.46, 1.24, 27.16], [-2.15, -1.24, 28.91], [-2.18, 3.7, 30.75], [-0.01, 4.96, 32.55], [-2.11, 6.17, 34.31], [-4.91, 3.21, 54.95], [-2.76, 3.21, 54.13], [-3.84, 5.08, 53.3], [-2.76, 3.21, 51.73], [-3.84, 5.08, 50.89], [-4.92, 3.21, 50.08], [-3.84, 5.08, 48.5], [-4.92, 3.21, 47.68], [-2.76, 3.22, 46.86], [-4.92, 3.21, 45.26], [-2.76, 3.21, 44.44], [-3.84, 5.08, 43.62], [-2.76, 3.21, 42.02], [-3.84, 5.08, 41.2], [-4.92, 3.22, 40.37], [-3.83, 5.08, 38.81], [-4.92, 3.21, 37.98], [-2.74, 3.22, 37.17], [-4.91, -0.52, 54.95], [-2.76, -0.52, 54.13], [-3.84, 1.35, 53.3], [-2.76, -0.52, 51.73], [-3.84, 1.35, 50.89], [-4.92, -0.52, 50.08], [-3.84, 1.35, 48.5], [-4.92, -0.51, 47.68], [-2.76, -0.51, 46.86], [-4.92, -0.52, 45.26], [-2.76, -0.51, 44.44], [-3.84, 1.35, 43.62], [-2.76, -0.51, 42.02], [-3.84, 1.35, 41.2], [-4.91, -0.51, 40.37], [-3.85, 1.37, 38.82], [-4.92, -0.51, 38.0], [-2.8, -0.48, 37.2], [-1.68, 5.08, 54.95], [-5.99, 1.35, 54.13], [-0.61, 6.94, 53.3], [-5.99, 1.35, 51.73], [-0.61, 6.94, 50.89], [-1.69, 5.08, 50.08], [-0.61, 6.94, 48.5], [-1.69, 5.08, 47.68], [-5.99, 1.35, 46.86], [-1.69, 5.08, 45.26], [-5.99, 1.35, 44.44], [-0.61, 6.94, 43.62], [-5.99, 1.35, 42.02], [-0.61, 6.94, 41.2], [-1.69, 5.07, 40.37], [-0.62, 6.94, 38.81], [-1.69, 5.07, 37.99], [-6.01, 1.34, 37.17], [-1.68, 1.35, 54.95], [-5.99, -2.38, 54.13], [-0.61, 3.21, 53.3], [-5.99, -2.38, 51.73], [-0.61, 3.21, 50.89], [-1.69, 1.35, 50.08], [-0.61, 3.21, 48.5], [-1.69, 1.35, 47.68], [-5.99, -2.38, 46.86], [-1.69, 1.35, 45.26], [-5.99, -2.38, 44.44], [-0.61, 3.22, 43.62], [-5.99, -2.38, 42.02], [-0.61, 3.21, 41.2], [-1.69, 1.35, 40.37], [-0.61, 3.21, 38.82], [-1.69, 1.35, 38.0], [-5.99, -2.41, 37.19]], "largest_force_eV_per_A": 0.035}, "notes_on_the_results": {"warnings": ["Spin–orbit coupling may close or invert Bi₂Te₂Se's gap, so its edges may be out by a few tenths of an eV.", "The comparison with measurements had no search of the whole zone, and took every spin–orbit shift from r²SCAN, so it doesn't test how the edges of Bi₂Te₂Se are found here."]}, "run_times": ["structure search with the learned potential PET-MAD and D3 (117 atoms): 186 s on 16 vCPUs (AMD EPYC).", "r²SCAN+rVV10 potentials and edges of a bulk crystal in our DFT code (5 atoms): 8 s on 16 vCPUs (AMD EPYC).", "HSE06 band edges of a bulk crystal in our DFT code (5 atoms): 10 s on 16 vCPUs (AMD EPYC).", "r²SCAN+rVV10 potentials and edges of a bulk crystal in our DFT code (3 atoms): 14 s on 16 vCPUs (AMD EPYC).", "HSE06 band edges of a bulk crystal in our DFT code (3 atoms): 74 s on 16 vCPUs (AMD EPYC).", "r²SCAN+rVV10 relaxation of a slab in our DFT code, 2 runs (72 to 117 atoms): 1,472 to 10,950 s each on 16 vCPUs (AMD EPYC).", "r²SCAN+rVV10 single point of a slab in our DFT code, 2 runs (72 to 117 atoms): 245 to 3,567 s each on 16 vCPUs (AMD EPYC).", "r²SCAN+rVV10 relaxation of a slab in our DFT code (45 atoms): 66 s on 16 vCPUs (AMD EPYC).", "r²SCAN+rVV10 single point of a slab in our DFT code (45 atoms): 72 s on 16 vCPUs (AMD EPYC).", "HSE06 band edges of Bi₂Te₂Se, at listed points and over the zone, in our DFT code (5 atoms): 17 s on 16 vCPUs (Intel Xeon).", "HSE06 band edges of Bi₂Te₂Se over the zone, without and with spin–orbit coupling, each started from r²SCAN, in our DFT code (5 atoms): 172 s on 16 vCPUs (Intel Xeon).", "HSE06 band edges of CeO₂, at listed points and over the zone, in our DFT code (3 atoms): 7 s on 16 vCPUs (AMD EPYC)."]}